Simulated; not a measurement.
{"reaction": "Pt(CH3)2(CO)2 + SiH4 → PtH(SiH3)(CH3)2(CO)2", "what": "Oxidative addition in the gas: the metal inserts into the Si–H bond of SiH4.", "about": "One reaction of two uncharged molecules in the gas. The first is a precursor for atomic layer or chemical vapour deposition, a fragment of one or the product of its earlier exchanges, and the other a co-reactant, etchant, by-product or radical that it may meet. Such reactions run where doses overlap, and are only analogues of those on a surface. The reaction was listed by rule, so the same pair may react faster in another way, and its molecules may never have been made. Each is taken as a monomer, though some, such as BH3 and many of Al's, dimerise. Formulas show which atoms are joined, and no multiple bonds.", "method": {"program": "PySCF 2.15.1, in Gaussian basis sets with density fitting. Elements beyond Kr have scalar-relativistic core potentials, and lighter ones no relativity.", "search": "The learned potential OrbMol-v2 searched each molecule's shapes, conformers and spins. It sought the path from random guesses with the bonds half made, and by drawing the free molecules together, and followed each saddle down on both sides. Isomers of one complex are taken to interconvert freely.", "structures": "The lowest few forms of each molecule and the lowest path's saddles were relaxed in ωB97X-D3(BJ), in def2-TZVP with def2-SVP on C and H. So were that path's intermediates, and the reactants' complex and the deepest one where the potential binds them by over 34 kJ/mol, in one whole spin. That functional also gave the harmonic vibrations (by finite differences), the dipoles, the Mayer bond orders and the Hirshfeld charges, whose free atoms are spherical, spin-restricted Hartree–Fock ones.", "energies": "Single points on those structures in def2-TZVPD, with no counterpoise correction. ωB97M-V is the main method, and each molecule has the spin that is lowest in it. Open shells are unrestricted, and so is a singlet saddle, pair's complex or molecule with a partly filled d shell, where ωB97X-D3(BJ) finds that lower. Those states were tested for stability only in that functional, from which the others start. The d⁰ molecules of Cr, Ru and Os were tested too, unless a doubt says otherwise, but are taken as open shells only where all four functionals prefer that by 8 kJ/mol or more, since exact exchange favours it. Other singlet molecules are restricted and untested. r²SCAN has no exact exchange, and usually puts barriers too low. Spin–orbit coupling is left out, but for the levels of free O, OH and halogen atoms, which are from separate first-order PBE0 runs in our DFT code.", "CCSD(T)": "On restricted Hartree–Fock orbitals with a frozen core, in def2-TZVPP, plus MP2's change on going to def2-QZVPP. It isn't extrapolated to a complete basis. Transition metals' outer s and p shells, and the d shells of Ga to Br and In to I, are correlated in these valence bases with no counterpoise correction, which overbinds their saddles and complexes (by up to 26 kJ/mol, or 39%, in a few tests in MP2).", "thermal_terms": "Ideal gases at 1 bar, of rigid rotors with unscaled harmonic vibrations, each in one conformer. The entropy of modes under about 100 cm⁻¹ is damped by Grimme's formula. All the methods share these terms.", "rates": "Transition-state theory from the free reactants over each saddle, with Eckart's tunnelling. That is in series with their meeting, as hard spheres 5 Å across, and with the products' parting, by detailed balance with such a meeting (or for a single product, with its falling apart at kT/h). They're forward rates, in the limit of high pressure, with any complex in a steady state. An error of 10 kJ/mol changes one eightfold at 300 °C. The shared entropies' error can be tenfold too, and isn't in the spread."}, "known_errors": ["Against measurements on small molecules, ωB97M-V missed three of our five marks. Its reaction enthalpies are off by 7 kJ/mol on average (8%) in 27 cases with no transition metal, which passed, and by 20 (24%) in 14 with one, which missed. Its 16 rates of abstraction are off threefold on average, which passed. Its 12 other rates are off twentyfold, and their changes between like cases by 106%, which missed. The worst are its only two of transition metals: Ti(NMe2)4 with NH3 is ten million times too slow, for no known reason, and Fe(CO)4 with H2, which changes spin, 20,000 times too fast. Its 20 activation energies are off by 7 kJ/mol (42%), which missed. In that order CCSD(T), which lacks that Ti case, is off by 6%, 16%, elevenfold, eightfold and 21%. Four more cases have no calculated rate. Nearly all the rates are of silanes and germanes, and none is of Mo, W, Ru, Rh or Ir, nor of an exchange between centres, a silylation, an addition to an oxo or a transfer of O.", "In 47 random cases with a rate, most of them small, a separate search from other random starts gave one over ten times higher in 1 (2%), by 300,000 times, and over ten times lower in 2.", "DFT refines only the potential's lowest saddle for a stage, unless that fails. "], "molecules": {"Pt(CH3)2(CO)2": {"spin": "singlet", "charges_e": ["Pt +0.27"], "dipole_D": 1.46, "symmetry_number": 2}, "SiH4": {"spin": "singlet", "reacting_bonds": ["Si–H 1.48 Å, order 0.96"], "charges_e": ["Si +0.29"], "dipole_D": 0.0, "symmetry_number": 12}, "PtH(SiH3)(CH3)2(CO)2": {"spin": "singlet", "reacting_bonds": ["Pt–Si 2.35 Å, order 0.81", "Pt–H 1.63 Å, order 0.72"], "charges_e": ["Pt +0.32"], "dipole_D": 2.04, "symmetry_number": 1}}, "the_parted_bond_in_the_product": "Si–H 2.69 Å, order 0.09", "reaction_enthalpy_at_298_K_kJ_mol": {"ωB97M-V": 24.5, "PW6B95-D3(BJ)": 39.3, "PBE0-D3(BJ)": 25.7, "r²SCAN-D4": 26.7, "CCSD(T)": 21.8, "range": "17.5 kJ/mol, 63% of their mean size", "signs": "agree"}, "of_which_zero_point_kJ_mol": 9.2, "reaction_entropy_at_298_K_J_mol_K": -145.1, "ωB97M-V_reaction_free_energy_at_1_bar_kJ_mol": {"100 °C": 78.9, "200 °C": 93.7, "300 °C": 108.2, "400 °C": 122.6}, "paths": [{"whole_spin": "singlet", "tries": 128, "path": "The lowest found. A lower one may exist.", "stages": [{"saddle_between": "the reactants' complex and the product, by descents on the potential, whose saddle is like this one", "imaginary_mode_cm-1": "235i", "enthalpy_over_the_free_reactants_at_298_K_kJ_mol": {"ωB97M-V": 83.1, "PW6B95-D3(BJ)": 89.2, "PBE0-D3(BJ)": 77.5, "r²SCAN-D4": 78.7, "CCSD(T)": 82.0, "range": "11.7 kJ/mol, 14% of their mean size", "signs": "agree"}, "of_which_zero_point_kJ_mol": 4.9, "entropy_at_298_K_J_mol_K": -149.2, "parting": ["Si–H 1.68 Å, order 0.65"], "forming": ["Pt–Si 2.55 Å, order 0.44", "Pt–H 1.76 Å, order 0.29"], "charge_on_the_first_reactants_atoms_e": 0.08, "structure_Å": "Pt 0.00 0.00 0.00; C -0.80 0.31 -1.92; H -1.81 -0.11 -2.00; H -0.85 1.38 -2.15; H -0.16 -0.17 -2.67; C 1.78 0.73 -0.95; H 1.61 1.76 -1.27; H 2.01 0.12 -1.84; H 2.67 0.71 -0.30; C 1.04 -0.08 1.66; O 1.72 -0.09 2.57; C -1.57 1.02 0.65; O -2.46 1.66 0.94; Si 0.77 -2.32 -0.73; H 0.14 -3.67 -0.63; H 1.01 -2.08 -2.17; H 2.03 -2.41 0.03; H -0.60 -1.65 -0.01"}]}], "rates": {"°C": [100, 200, 300, 400], "log10_rate_constant_cm3_per_molecule_and_s": {"ωB97M-V": [-25.9, -23.2, -21.5, -20.2], "PW6B95-D3(BJ)": [-26.7, -23.9, -22.0, -20.7], "PBE0-D3(BJ)": [-25.1, -22.6, -21.0, -19.8], "r²SCAN-D4": [-25.2, -22.7, -21.1, -19.9], "CCSD(T)": [-25.7, -23.1, -21.4, -20.2], "range": [1.6, 1.3, 1.0, 0.9]}, "ωB97M-V_log10_chance_per_collision": [-16.5, -13.9, -12.2, -11.0], "ωB97M-V_limited_at_300_°C_by": "a saddle", "ωB97M-V_tunnelling_factor_at_the_highest_saddle": [1.0, 1.0, 1.0, 1.0]}, "doubts": ["A single product has to lose its energy in collisions, so at a reactor's low pressure the rate can be far lower, or the product may fall apart in another way."], "run_times": ["search over shapes, conformers and spins, with the learned potential OrbMol-v2, 3 runs (5 to 18 atoms): 13 to 93 s each on 4 vCPUs (AMD EPYC, Intel Xeon).", "ωB97X-D3(BJ) relaxations and vibrations, and single points in four functionals, in PySCF, 2 runs (13 to 18 atoms): 477 to 2,219 s each on 8 vCPUs (AMD EPYC, Intel Xeon).", "ωB97X-D3(BJ) relaxations and vibrations, and single points in four functionals, in PySCF (5 atoms): 24 s on 4 vCPUs (AMD EPYC).", "search for a reaction's path, with the learned potential OrbMol-v2, 2 runs (18 atoms): 456 to 847 s each on 16 vCPUs (AMD EPYC).", "ωB97X-D3(BJ) saddle search and vibrations, and single points in four functionals, in PySCF (18 atoms): 1,325 s on 8 vCPUs (AMD EPYC).", "CCSD(T) in a triple-zeta basis, and MP2 in that and a quadruple-zeta one, in PySCF, 2 runs (18 atoms): 5,146 to 6,592 s each on 32 vCPUs (AMD EPYC, Intel Xeon).", "CCSD(T) in a triple-zeta basis, and MP2 in that and a quadruple-zeta one, in PySCF (13 atoms): 2,012 s on 16 vCPUs (Intel Xeon).", "CCSD(T) in a triple-zeta basis, and MP2 in that and a quadruple-zeta one, in PySCF (5 atoms): 38 s on 4 vCPUs (AMD EPYC)."]}